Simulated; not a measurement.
{"material": "I4/mmm WSi₂(001) on P-3m1 ZrS₂(0001)", "family": "metals on semiconductors and insulators", "design": {"substrate": "ZrS2", "film": "WSi2", "fit": 1}, "method": "One abrupt interface between two stoichiometric slabs in vacuum, at 0 K, with the film strained to the substrate. Indices are on the axes of each space group's standard setting. Each crystal was relaxed beforehand in r²SCAN+rVV10 in VASP. The learned potential PET-MAD ranked its faces and endings, and with D3 chose the arrangement, and but for magnetic metals and some other magnets set the film's thinning and inner displacements and each slab's far face, which DFT holds as they are. r²SCAN+rVV10 in our DFT code (PAW, 480 eV, dipole correction) relaxed up to 6 Å on each side of the interface, and the same atoms of each slab alone, for up to three pairs of endings. The values are those of the pair with the highest work of separation less the cost of its two cuts, which is the potential's less what the bare slabs gain in DFT. Band edges are those of the unstrained bulk crystals in HSE06, plus any spin–orbit shift from r²SCAN in VASP, lined up by the atoms' potentials in each slab's middle, and followed to the interface along any field there.", "check_against_measurements": {"summary": "The barriers were compared with published measurements on 249 pairs, whatever face was measured and with a pair's two barriers related by its measured gap, and were 0.45 eV off for electrons and 0.53 for holes (root mean square), with the largest misses on wide gaps. Their differences between two substrates under one metal beat predicting none, though for electrons only narrowly without the gaps of over 5 eV, but those between two metals on one substrate didn't: they were 0.44 eV off against 0.38, though 70% of those measured at 0.2 eV or more had the right sign. The works were compared with those of 62 pairs, mostly from liquid drops on ceramics or glass and then raised by 28% (the median by which the solid metals' calculated surface energies exceed their liquids' measured surface tensions), and were 0.76 J/m² too high on average, most of all on nitrides, SiC and diamond, and their differences were worse than predicting none (1.04 against 0.54 J/m²). The dipole is unchecked. Where two metals' barriers were calculated to differ by 0.65 eV or more, the measured difference was typically a third of that, so a ranking of metals is the calculation's, and may not hold in real contacts. The 25 electron barriers that were calculated at 0.6 eV or less, with 1.5 eV or more for holes, were 0.5 eV too low on average. About a fifth of the library was added after this comparison: most of its magnets, ordered alloys and semimetals, every crystal of over 24 atoms, and those with Pr, Nd or a noble gas. Eleven electron barriers with those metals, seven of them Cr's, were then 0.77 eV off, or 0.43 without Cr on BN, which was 2.2 eV too low. Three more were stopped unfinished.", "properties": {"electron barrier": {"bar": "missed, with an error in a change of substrate of 0.63 eV, against a bar of 0.40 and 1.31 for predicting no change", "least_change_taken_as_resolved": "0.65 eV"}, "hole barrier": {"bar": "missed, with an error in a change of substrate of 0.80 eV, against a bar of 0.40 and 1.71 for predicting no change", "least_change_taken_as_resolved": "0.8 eV"}}, "failed": {"a barrier's change between two metals on one substrate": "an error of 0.44 eV, against a bar of 0.40 and 0.38 for predicting no change", "work of separation": "an error in a change of 1.04 J/m², against a bar of 0.45 and 0.54 for predicting no change"}}, "known_limit": "Against measurements of liquid metals on crystals with a gap, this method's works of separation did worse than predicting no change. They are those of ideal, clean faces, and can be many times the measured ones, above all on diamond, SiC and nitrides.", "warnings": ["Nothing tests how far the two crystals would react in time, or whether this interface could be grown. Other faces, endings or oxygen contents can give very different values."], "caution": "Some of these results are doubtful; see the notes after them.", "substrate": {"formula": "ZrS2", "space_group": "P-3m1", "lattice_lengths_A": [3.678, 3.678, 5.856], "face": "(0001)", "cells_in_the_ending": 1, "outer_planes_before_relaxing": "S, Zr at 1.4 Å, S at 2.9 Å", "on_the_relaxed_bare_face": "each element's outermost atom lies at a depth of 0.0 Å for S and 1.4 Å for Zr", "hse06_gap_eV": 1.67, "r2scan_rvv10_gap_without_spin_orbit_coupling_eV": 1.17, "spin_orbit_coupling_included": true, "bare_ionisation_energy_eV": 6.84, "bare_electron_affinity_eV": 5.17}, "film": {"formula": "WSi2", "space_group": "I4/mmm", "lattice_lengths_A": [3.204, 3.204, 7.795], "face": "(001)", "cells_in_the_ending": 1, "outer_planes_before_relaxing": "Si, W at 1.3 Å, Si at 2.6 Å", "on_the_relaxed_bare_face": "each element's outermost atom lies at a depth of 0.0 Å for Si and 1.3 Å for W", "note": "The lattice lengths are the unstrained crystal's, and the bare levels the strained film's.", "bare_work_function_eV": 4.63}, "fit": "8 cells of WSi₂(001) on 7 of ZrS₂(0001), with [010] along [1-100], in 82.0 Å² and 156 atoms; the film is strained by +0.4% and −0.6% in the plane and +0.2% along its normal", "values": {"electron_barrier_eV": 0.21, "hole_barrier_eV": 1.46, "work_of_separation_J_per_m2": 0.92, "shortest_distance_across_A": 2.2, "interface_dipole_eV": -0.75}, "standard_errors": {"electron_barrier_eV": 0.2, "hole_barrier_eV": 0.2, "interface_dipole_eV": 0.2}, "definitions": {"electron_barrier_eV": "The substrate's conduction edge less the Fermi level.", "hole_barrier_eV": "The Fermi level less the substrate's valence edge.", "work_of_separation_J_per_m2": "The energy to part the interface into two relaxed slabs, with the film still strained.", "shortest_distance_across_A": "The shortest distance between an atom of the substrate and one of the film.", "interface_dipole_eV": "How far joining raises the film's levels against the substrate's, from where a common vacuum level puts them.", "standard_errors": "Rough allowances for tied endings, a field in a slab, charge in r²SCAN's bands or a semimetal's gap on the k-mesh. They aren't statistical, and leave out the method's own error."}, "search": ["the learned potential PET-MAD, with D3's dispersion, relaxed 32 placings, and has a work of separation of 1.15 J/m² for this one", "ZrS₂ ends, before relaxing and in one cell of its face, in S, Zr at 1.4 Å, S at 2.9 Å", "WSi₂ ends, before relaxing and in one cell of its face, in Si, W at 1.3 Å, Si at 2.6 Å"], "other_endings": [], "bonding": "shortest distance across 2.20 Å (Si–S, the film's atom first); contacts within 1.17 times their covalent radii and 0.7 Å of both atoms' shortest: Si–S 8.5 per nm² at 2.20–2.39 Å, Si–Zr 1.2 per nm² at 3.02 Å", "structure": {"cell_A": [[0.0, 6.37, 0.0], [-12.873, -3.185, 0.0], [0.0, 0.0, 46.08]], "symbols": "S Zr S S Zr S S Zr S S Zr S S Zr S S Zr S S Zr S S Zr S S Zr S S Zr S S Zr S S Zr S S Zr S S Zr S S Zr S S Zr S S Zr S S Zr S S Zr S S Zr S S Zr S S Zr S S Zr S S Zr S S Zr S S Zr S S Zr S S Zr S Si W Si Si W Si Si W Si Si W Si Si W Si Si W Si Si W Si Si W Si Si W Si Si W Si Si W Si Si W Si Si W Si Si W Si Si W Si Si W Si Si W Si Si W Si Si W Si Si W Si Si W Si Si W Si Si W Si Si W Si", "substrate_atoms": 84, "positions_from_the_learned_potential_A": [[-9.2, 1.05, 6.61], [-11.04, -0.01, 8.05], [-11.03, 2.12, 9.49], [-9.19, 1.06, 12.41], [-11.03, -0.0, 13.85], [-11.03, 2.12, 15.29], [-9.19, 1.06, 18.26], [-11.03, -0.0, 19.7], [-11.03, 2.12, 21.15], [-9.34, 0.94, 24.28], [-11.02, -0.25, 26.14], [-11.03, 2.22, 27.04], [-5.52, 1.05, 6.61], [-7.36, -0.01, 8.05], [-7.36, 2.12, 9.49], [-5.52, 1.06, 12.41], [-7.36, 0.0, 13.85], [-7.36, 2.12, 15.29], [-5.52, 1.06, 18.26], [-7.36, 0.0, 19.7], [-7.36, 2.12, 21.15], [-5.48, 1.08, 23.95], [-7.3, 0.02, 25.36], [-7.35, 2.1, 26.96], [-7.36, 4.24, 6.61], [-9.2, 3.17, 8.05], [-9.19, -1.07, 9.49], [-7.36, 4.25, 12.41], [-9.19, 3.19, 13.85], [-9.19, -1.06, 15.29], [-7.36, 4.25, 18.26], [-9.19, 3.19, 19.7], [-9.19, -1.06, 21.15], [-7.37, 4.25, 23.97], [-9.11, 3.17, 25.41], [-8.77, -1.18, 27.04], [-1.84, 1.05, 6.61], [-3.68, -0.01, 8.05], [-3.68, 2.12, 9.49], [-1.84, 1.06, 12.41], [-3.68, 0.0, 13.85], [-3.68, 2.12, 15.29], [-1.84, 1.06, 18.26], [-3.68, 0.0, 19.7], [-3.68, 2.12, 21.15], [-1.82, 1.06, 23.97], [-3.68, 0.03, 25.37], [-3.82, 2.12, 26.94], [-3.68, 4.24, 6.61], [-5.52, 3.17, 8.05], [-5.52, -1.07, 9.49], [-3.68, 4.25, 12.41], [-5.52, 3.19, 13.85], [-5.52, -1.06, 15.29], [-3.68, 4.25, 18.26], [-5.52, 3.19, 19.7], [-5.52, -1.06, 21.15], [-3.7, 4.27, 23.95], [-5.5, 3.22, 25.36], [-5.36, -1.07, 26.94], [-11.03, -2.13, 6.61], [-0.0, 6.36, 8.05], [-0.0, 2.12, 9.49], [-11.03, -2.12, 12.41], [0.0, 0.0, 13.85], [0.0, 2.12, 15.29], [-11.03, -2.12, 18.26], [0.0, 0.0, 19.7], [0.0, 2.12, 21.15], [-11.03, -2.01, 24.28], [-0.08, -0.02, 25.41], [-0.41, 2.01, 27.04], [-0.0, 4.24, 6.61], [-1.84, 3.17, 8.05], [-1.84, 5.3, 9.49], [0.0, 4.25, 12.41], [-1.84, 3.19, 13.85], [-1.84, 5.31, 15.29], [0.0, 4.25, 18.26], [-1.84, 3.19, 19.7], [-1.84, 5.31, 21.15], [-12.71, 0.94, 24.27], [-1.88, 3.21, 25.35], [-1.83, 5.28, 26.96], [-11.02, 2.21, 39.47], [-9.42, 0.62, 38.19], [-11.02, 2.21, 36.94], [-9.42, 0.62, 35.63], [-11.03, 2.21, 34.34], [-9.42, 0.61, 33.05], [-11.02, 2.21, 31.77], [-9.42, 0.63, 30.5], [-11.03, 2.22, 29.26], [-11.02, -0.98, 39.47], [-9.42, 3.8, 38.19], [-11.02, -0.98, 36.94], [-9.42, 3.8, 35.63], [-11.03, -0.98, 34.34], [-9.42, 3.81, 33.05], [-11.02, -0.97, 31.72], [-9.43, 3.8, 30.5], [-11.02, -0.9, 29.07], [-1.37, 5.39, 39.47], [-12.63, 0.62, 38.19], [-1.37, 5.39, 36.94], [-12.64, 0.62, 35.63], [-1.37, 5.39, 34.34], [-12.63, 0.61, 33.05], [-1.36, 5.39, 31.76], [-12.63, 0.63, 30.5], [-1.37, 5.39, 29.23], [-1.37, 2.21, 39.47], [-12.63, -2.57, 38.19], [-1.37, 2.21, 36.94], [-12.64, -2.57, 35.63], [-1.37, 2.21, 34.34], [-12.63, -2.56, 33.05], [-1.37, 2.2, 31.75], [-12.62, -2.57, 30.51], [-1.29, 2.19, 29.23], [-4.59, -0.98, 39.47], [-2.98, 3.8, 38.19], [-4.59, -0.98, 36.94], [-2.98, 3.8, 35.63], [-4.59, -0.98, 34.34], [-2.98, 3.8, 33.04], [-4.59, -0.98, 31.74], [-2.98, 3.8, 30.47], [-4.63, -0.99, 29.2], [-4.59, 2.21, 39.47], [-2.98, 0.62, 38.19], [-4.59, 2.21, 36.94], [-2.98, 0.62, 35.63], [-4.59, 2.21, 34.34], [-2.98, 0.61, 33.04], [-4.59, 2.2, 31.74], [-2.97, 0.61, 30.47], [-4.55, 2.19, 29.2], [-7.8, -0.98, 39.47], [-6.2, 3.8, 38.19], [-7.81, -0.98, 36.94], [-6.2, 3.8, 35.63], [-7.81, -0.98, 34.34], [-6.2, 3.8, 33.04], [-7.81, -0.98, 31.75], [-6.21, 3.79, 30.47], [-7.89, -1.0, 29.23], [-7.8, 2.21, 39.47], [-6.2, 0.62, 38.19], [-7.81, 2.21, 36.94], [-6.2, 0.62, 35.63], [-7.81, 2.21, 34.34], [-6.2, 0.61, 33.04], [-7.81, 2.21, 31.76], [-6.2, 0.61, 30.47], [-7.82, 2.2, 29.22]], "relaxed_positions_A": [[-9.2, 1.05, 6.61], [-11.04, -0.01, 8.05], [-11.03, 2.12, 9.49], [-9.19, 1.06, 12.41], [-11.03, 0.0, 13.85], [-11.03, 2.12, 15.29], [-9.19, 1.06, 18.26], [-11.03, 0.0, 19.7], [-11.03, 2.12, 21.15], [-9.35, 0.94, 24.3], [-11.03, -0.24, 26.16], [-11.03, 2.21, 27.07], [-5.52, 1.05, 6.61], [-7.36, -0.01, 8.05], [-7.36, 2.12, 9.49], [-5.52, 1.06, 12.41], [-7.36, 0.0, 13.85], [-7.36, 2.12, 15.29], [-5.52, 1.06, 18.26], [-7.36, 0.0, 19.7], [-7.36, 2.12, 21.15], [-5.51, 1.1, 23.96], [-7.29, 0.06, 25.41], [-7.35, 2.13, 26.99], [-7.36, 4.24, 6.61], [-9.2, 3.17, 8.05], [-9.19, -1.07, 9.49], [-7.36, 4.25, 12.41], [-9.19, 3.19, 13.85], [-9.19, -1.06, 15.29], [-7.36, 4.25, 18.26], [-9.19, 3.19, 19.7], [-9.19, -1.06, 21.15], [-7.38, 4.27, 23.99], [-9.1, 3.18, 25.41], [-8.79, -1.17, 27.06], [-1.84, 1.05, 6.61], [-3.68, -0.01, 8.05], [-3.68, 2.12, 9.49], [-1.84, 1.06, 12.41], [-3.68, 0.0, 13.85], [-3.68, 2.12, 15.29], [-1.84, 1.06, 18.26], [-3.68, 0.0, 19.7], [-3.68, 2.12, 21.15], [-1.81, 1.09, 23.98], [-3.7, 0.08, 25.38], [-3.82, 2.14, 26.95], [-3.68, 4.24, 6.61], [-5.52, 3.17, 8.05], [-5.52, -1.07, 9.49], [-3.68, 4.25, 12.41], [-5.52, 3.19, 13.85], [-5.52, -1.06, 15.29], [-3.68, 4.25, 18.26], [-5.52, 3.19, 19.7], [-5.52, -1.06, 21.15], [-3.68, 4.28, 23.96], [-5.48, 3.26, 25.38], [-5.36, -1.04, 26.95], [-11.03, -2.13, 6.61], [-0.0, 6.36, 8.05], [-0.0, 2.12, 9.49], [-11.03, -2.12, 12.41], [0.0, 0.0, 13.85], [0.0, 2.12, 15.29], [-11.03, -2.12, 18.26], [0.0, 0.0, 19.7], [0.0, 2.12, 21.15], [-11.03, -2.05, 24.29], [-0.09, -0.0, 25.41], [-0.39, 2.02, 27.06], [-0.0, 4.24, 6.61], [-1.84, 3.17, 8.05], [-1.84, 5.3, 9.49], [0.0, 4.25, 12.41], [-1.84, 3.19, 13.85], [-1.84, 5.31, 15.29], [0.0, 4.25, 18.26], [-1.84, 3.19, 19.7], [-1.84, 5.31, 21.15], [-12.71, 0.94, 24.3], [-1.9, 3.25, 25.41], [-1.84, 5.31, 26.99], [-11.02, 2.19, 39.51], [-9.42, 0.6, 38.23], [-11.02, 2.19, 36.98], [-9.42, 0.6, 35.68], [-11.03, 2.2, 34.39], [-9.42, 0.6, 33.08], [-11.03, 2.19, 31.82], [-9.4, 0.63, 30.5], [-11.03, 2.19, 29.27], [-11.02, -0.99, 39.51], [-9.42, 3.79, 38.23], [-11.02, -0.99, 36.98], [-9.42, 3.79, 35.68], [-11.03, -0.99, 34.39], [-9.42, 3.8, 33.08], [-11.03, -0.98, 31.75], [-9.44, 3.77, 30.53], [-11.03, -0.89, 29.11], [-1.37, 5.38, 39.51], [-12.63, 0.6, 38.23], [-1.37, 5.38, 36.98], [-12.63, 0.6, 35.68], [-1.37, 5.38, 34.39], [-12.64, 0.6, 33.08], [-1.36, 5.39, 31.79], [-12.65, 0.63, 30.5], [-1.38, 5.39, 29.24], [-1.37, 2.19, 39.51], [-12.63, -2.58, 38.23], [-1.37, 2.19, 36.98], [-12.63, -2.58, 35.68], [-1.37, 2.2, 34.39], [-12.63, -2.58, 33.08], [-1.38, 2.19, 31.78], [-12.61, -2.6, 30.53], [-1.28, 2.16, 29.24], [-4.59, -0.99, 39.51], [-2.98, 3.79, 38.23], [-4.59, -0.99, 36.98], [-2.98, 3.79, 35.68], [-4.59, -0.99, 34.39], [-2.98, 3.79, 33.07], [-4.58, -0.99, 31.77], [-2.98, 3.79, 30.49], [-4.62, -1.0, 29.22], [-4.59, 2.19, 39.51], [-2.98, 0.6, 38.23], [-4.59, 2.19, 36.98], [-2.98, 0.6, 35.68], [-4.59, 2.2, 34.39], [-2.98, 0.6, 33.07], [-4.61, 2.19, 31.77], [-2.96, 0.6, 30.49], [-4.56, 2.18, 29.22], [-7.8, -0.99, 39.51], [-6.2, 3.79, 38.23], [-7.81, -0.99, 36.98], [-6.2, 3.79, 35.68], [-7.81, -0.99, 34.39], [-6.2, 3.79, 33.07], [-7.8, -0.99, 31.78], [-6.22, 3.78, 30.49], [-7.9, -1.03, 29.24], [-7.8, 2.19, 39.51], [-6.2, 0.6, 38.23], [-7.81, 2.19, 36.98], [-6.2, 0.6, 35.68], [-7.81, 2.2, 34.39], [-6.2, 0.6, 33.07], [-7.82, 2.21, 31.8], [-6.2, 0.6, 30.49], [-7.8, 2.2, 29.24]], "largest_force_eV_per_A": 0.048}, "notes_on_the_results": {"warnings": ["The Fermi level has reached r²SCAN's own conduction band, whose carriers hold it back, so the barriers are less sure. The edges are read just behind the relaxed atoms."]}, "run_times": ["structure search with the learned potential PET-MAD and D3 (156 atoms): 190 s on 16 vCPUs (AMD EPYC).", "r²SCAN+rVV10 potentials and edges of a bulk crystal in our DFT code (3 atoms): 11 s on 16 vCPUs (Intel Xeon).", "HSE06 band edges of a bulk crystal in our DFT code (3 atoms): 8 s on 16 vCPUs (AMD EPYC).", "r²SCAN+rVV10 relaxation of a slab in our DFT code, 3 runs (72 to 156 atoms): 91 to 1,270 s each on 16 vCPUs (Intel Xeon).", "r²SCAN+rVV10 single point of a slab in our DFT code (156 atoms): 193 s on 60 vCPUs (Intel Xeon).", "r²SCAN+rVV10 single point of a slab in our DFT code, 2 runs (72 to 84 atoms): 98 to 123 s each on 16 vCPUs (Intel Xeon)."]}